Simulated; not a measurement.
{"series": "Clusters of 6 atoms on Si(100)-(2×1), with one H on each dimer atom", "what_changes": "the metal", "about": "These values are gathered from the members' own records, and the series may have further members that aren't given here. A pair of members is compared in the methods that have both. The methods disagree on it if two put it in opposite orders, each by more than any stated margin, and it's otherwise too close to tell if one is within that margin. Signs are counted likewise. A percentage is null where the mean size is within the margin. Agreement between methods doesn't show that they're right.", "quantities": [{"quantity": "heaped less flat, for the whole cluster (positive if flat is lower), in eV", "methods_and_checks": ["Slab DFT in our DFT code, on the lowest flat and heaped clusters that a search with learned potentials and DFT found. Each semilocal method relaxed those, and any hybrid's or VASP's values are single points. A positive binding is a gain. One that breaks or much stretches a bond of the slab counts as reacted, and is used only where no other was found, or where most clusters react. A cluster is heaped if an atom sits on top of others, or stands over 1.2 Å above one and clearly further from the slab, so an upright one counts. Any other is called flat, and can be tilted, puckered or even three-dimensional. Either may be a saddle. This method missed our own marks against measurements. In r²SCAN+rVV10, dimers' binding on metals had a median error of 47% (0.09 eV; always guessing the measured median gives 34%), too strong in 6 of 14, with the right sign in 10 of 11 changes over 0.1 eV. Lone atoms' binding, nearly all on metals, had a median error of 26% (0.53 eV; always guessing the measured median gives 15%), too strong in 21 of 26, with the right sign in 48 of 62 changes over 0.1 eV. Whether the flat cluster of six is the lower gave the observed wetting in 50 of 59 pairs, and wrongly said 'wets' in 9 and 'does not wet' in 0, while guessing that metals alone are wetted gets 50. No nitride, silica or passivated face was among these. The search can miss a form's lowest cluster, and the slab, its mesh or a sheet's cell can be too small. A search of twice the effort from another seed, on 25 random pairs whose surface mostly stays intact, ended over 0.1 eV lower for 8 of 129 structures and as much higher for 1 (by at most 1.2 eV, or 11% of that one's binding against free atoms). It found 6 forms that the first hadn't, and missed 3. With a denser mesh (and a metal one layer thicker) or a wider sheet, the binding per atom of 12 clusters of four against free atoms moved by at most 0.09 eV (2%). Heaped less flat moved by at most 0.11 eV (10% of its mean size), but for one case whose new search missed the lowest heap, by 2.0 eV."], "members": [{"member": "Ag", "note": "Its flat form's atoms differ in height by 1.3 Å, so that form isn't a level layer. A reacted structure lies 0.6 eV lower in r²SCAN+rVV10. Its own record lists doubts.", "r²SCAN+rVV10": -0.18, "PBEsol": 0.11, "rev-vdW-DF2": -0.33, "HSE06+D3(BJ)": -0.16}, {"member": "Bi", "note": "Its flat form's atoms differ in height by 1.3 Å, so that form isn't a level layer. Its own record lists doubts.", "r²SCAN+rVV10": -1.96, "rev-vdW-DF2": -1.79, "HSE06+D3(BJ)": -2.24}, {"member": "Cu", "note": "Its flat form's atoms differ in height by 1.6 Å, so that form isn't a level layer. A reacted structure lies 2.1 eV lower in r²SCAN+rVV10. Its own record lists doubts.", "r²SCAN+rVV10": 0.08, "PBEsol": 0.44, "rev-vdW-DF2": -0.15, "HSE06+D3(BJ)": -0.04}, {"member": "In", "note": "Its flat form's atoms differ in height by 1.4 Å, so that form isn't a level layer. Its own record lists doubts.", "r²SCAN+rVV10": -0.88, "rev-vdW-DF2": -0.81, "HSE06+D3(BJ)": -0.74}, {"member": "Sb", "note": "Its flat form's atoms differ in height by 1.1 Å, so that form isn't a level layer. Its own record lists doubts.", "r²SCAN+rVV10": -2.19, "rev-vdW-DF2": -1.94, "HSE06+D3(BJ)": -2.48}, {"member": "Sn", "note": "Its own record lists doubts.", "r²SCAN+rVV10": -1.74, "PBEsol": -1.97, "rev-vdW-DF2": -1.71, "HSE06+D3(BJ)": -1.68}], "agreement": {"margin": 0.05, "all methods": {"on_each_member's_sign": {"agree": 4, "disagree": 2}, "on_each_pair's_order": {"agree": 15, "disagree": 0}}, "rev-vdW-DF2 against r²SCAN+rVV10": {"on_each_member's_sign": {"agree": 5, "disagree": 1}, "on_each_pair's_order": {"agree": 15, "disagree": 0}, "mean_difference": 0.0233, "mean_absolute_difference_as_percent_of_the_mean_size": 12.8, "mean_absolute_difference_in_changes_between_members_as_percent_of_their_mean_size": 19.4}, "HSE06+D3(BJ) against r²SCAN+rVV10": {"on_each_member's_sign": {"agree": 5, "disagree": 0, "too_close_to_tell": 1}, "on_each_pair's_order": {"agree": 15, "disagree": 0}, "mean_difference": -0.0783, "mean_absolute_difference_as_percent_of_the_mean_size": 12.9, "mean_absolute_difference_in_changes_between_members_as_percent_of_their_mean_size": 18.9}, "PBEsol against r²SCAN+rVV10": {"on_each_member's_sign": {"agree": 2, "disagree": 1}, "on_each_pair's_order": {"agree": 3, "disagree": 0}, "mean_difference": 0.14, "mean_absolute_difference_as_percent_of_the_mean_size": 44.0, "mean_absolute_difference_in_changes_between_members_as_percent_of_their_mean_size": 32.4}}}, {"quantity": "binding per atom, against lone adatoms, in eV", "methods_and_checks": ["Slab DFT in our DFT code, on the lowest flat and heaped clusters that a search with learned potentials and DFT found. Each semilocal method relaxed those, and any hybrid's or VASP's values are single points. A positive binding is a gain. One that breaks or much stretches a bond of the slab counts as reacted, and is used only where no other was found, or where most clusters react. A cluster is heaped if an atom sits on top of others, or stands over 1.2 Å above one and clearly further from the slab, so an upright one counts. Any other is called flat, and can be tilted, puckered or even three-dimensional. Either may be a saddle. This method missed our own marks against measurements. In r²SCAN+rVV10, dimers' binding on metals had a median error of 47% (0.09 eV; always guessing the measured median gives 34%), too strong in 6 of 14, with the right sign in 10 of 11 changes over 0.1 eV. Lone atoms' binding, nearly all on metals, had a median error of 26% (0.53 eV; always guessing the measured median gives 15%), too strong in 21 of 26, with the right sign in 48 of 62 changes over 0.1 eV. Whether the flat cluster of six is the lower gave the observed wetting in 50 of 59 pairs, and wrongly said 'wets' in 9 and 'does not wet' in 0, while guessing that metals alone are wetted gets 50. No nitride, silica or passivated face was among these. The search can miss a form's lowest cluster, and the slab, its mesh or a sheet's cell can be too small. A search of twice the effort from another seed, on 25 random pairs whose surface mostly stays intact, ended over 0.1 eV lower for 8 of 129 structures and as much higher for 1 (by at most 1.2 eV, or 11% of that one's binding against free atoms). It found 6 forms that the first hadn't, and missed 3. With a denser mesh (and a metal one layer thicker) or a wider sheet, the binding per atom of 12 clusters of four against free atoms moved by at most 0.09 eV (2%). Heaped less flat moved by at most 0.11 eV (10% of its mean size), but for one case whose new search missed the lowest heap, by 2.0 eV."], "members": [{"member": "Ag", "note": "Its flat form's atoms differ in height by 1.3 Å, so that form isn't a level layer. A reacted structure lies 0.6 eV lower in r²SCAN+rVV10. Its own record lists doubts.", "r²SCAN+rVV10": 0.7, "PBEsol": 0.5, "rev-vdW-DF2": 0.67, "HSE06+D3(BJ)": 0.67}, {"member": "Bi", "note": "Its flat form's atoms differ in height by 1.3 Å, so that form isn't a level layer. Its own record lists doubts.", "r²SCAN+rVV10": 1.82, "PBEsol": 2.03, "rev-vdW-DF2": 2.06, "HSE06+D3(BJ)": 1.85}, {"member": "Cu", "note": "In r²SCAN+rVV10 the lone adatom has sunk into the surface, while 4 of the 6 atoms of the cluster that the energies use lie over 1.5 Å higher. So its bindings against lone adatoms include the cost of bringing those up, and don't say how atoms bind when they meet on top of the surface. Its flat form's atoms differ in height by 1.6 Å, so that form isn't a level layer. A reacted structure lies 2.1 eV lower in r²SCAN+rVV10. Its own record lists doubts.", "r²SCAN+rVV10": 0.64, "PBEsol": 0.49, "rev-vdW-DF2": 0.7, "HSE06+D3(BJ)": 0.68}, {"member": "In", "note": "Its flat form's atoms differ in height by 1.4 Å, so that form isn't a level layer. Its own record lists doubts.", "r²SCAN+rVV10": 0.7, "PBEsol": 0.47, "rev-vdW-DF2": 0.6, "HSE06+D3(BJ)": 0.49}, {"member": "Mg", "note": "A reacted structure lies 0.9 eV lower in r²SCAN+rVV10. Its own record lists doubts.", "r²SCAN+rVV10": 0.39, "PBEsol": 0.24, "rev-vdW-DF2": 0.24, "HSE06+D3(BJ)": 0.25}, {"member": "Sb", "note": "Its flat form's atoms differ in height by 1.1 Å, so that form isn't a level layer. Its own record lists doubts.", "r²SCAN+rVV10": 2.13, "PBEsol": 1.81, "rev-vdW-DF2": 2.03, "HSE06+D3(BJ)": 2.06}, {"member": "Sn", "note": "Its own record lists doubts.", "r²SCAN+rVV10": 1.74, "PBEsol": 1.35, "rev-vdW-DF2": 1.61, "HSE06+D3(BJ)": 1.62}, {"member": "Zn", "note": "Its flat form's atoms differ in height by 1.1 Å, so that form isn't a level layer. Its own record lists doubts.", "r²SCAN+rVV10": 0.28, "PBEsol": 0.24, "rev-vdW-DF2": 0.12, "HSE06+D3(BJ)": 0.05}], "agreement": {"margin": 0.04, "all methods": {"on_each_member's_sign": {"agree": 8, "disagree": 0}, "on_each_pair's_order": {"agree": 23, "disagree": 2, "too_close_to_tell": 3}}, "PBEsol against r²SCAN+rVV10": {"on_each_member's_sign": {"agree": 8, "disagree": 0}, "on_each_pair's_order": {"agree": 23, "disagree": 1, "too_close_to_tell": 4}, "mean_difference": -0.159, "mean_absolute_difference_as_percent_of_the_mean_size": 20.1, "mean_absolute_difference_in_changes_between_members_as_percent_of_their_mean_size": 25.2}, "rev-vdW-DF2 against r²SCAN+rVV10": {"on_each_member's_sign": {"agree": 8, "disagree": 0}, "on_each_pair's_order": {"agree": 24, "disagree": 1, "too_close_to_tell": 3}, "mean_difference": -0.0462, "mean_absolute_difference_as_percent_of_the_mean_size": 11.5, "mean_absolute_difference_in_changes_between_members_as_percent_of_their_mean_size": 17.7}, "HSE06+D3(BJ) against r²SCAN+rVV10": {"on_each_member's_sign": {"agree": 8, "disagree": 0}, "on_each_pair's_order": {"agree": 25, "disagree": 1, "too_close_to_tell": 2}, "mean_difference": -0.0912, "mean_absolute_difference_as_percent_of_the_mean_size": 10.4, "mean_absolute_difference_in_changes_between_members_as_percent_of_their_mean_size": 14.8}}}, {"quantity": "energy per atom over the bulk metal, in eV", "methods_and_checks": ["Slab DFT in our DFT code, on the lowest flat and heaped clusters that a search with learned potentials and DFT found. Each semilocal method relaxed those, and any hybrid's or VASP's values are single points. A positive binding is a gain. One that breaks or much stretches a bond of the slab counts as reacted, and is used only where no other was found, or where most clusters react. A cluster is heaped if an atom sits on top of others, or stands over 1.2 Å above one and clearly further from the slab, so an upright one counts. Any other is called flat, and can be tilted, puckered or even three-dimensional. Either may be a saddle. This method missed our own marks against measurements. In r²SCAN+rVV10, dimers' binding on metals had a median error of 47% (0.09 eV; always guessing the measured median gives 34%), too strong in 6 of 14, with the right sign in 10 of 11 changes over 0.1 eV. Lone atoms' binding, nearly all on metals, had a median error of 26% (0.53 eV; always guessing the measured median gives 15%), too strong in 21 of 26, with the right sign in 48 of 62 changes over 0.1 eV. Whether the flat cluster of six is the lower gave the observed wetting in 50 of 59 pairs, and wrongly said 'wets' in 9 and 'does not wet' in 0, while guessing that metals alone are wetted gets 50. No nitride, silica or passivated face was among these. The search can miss a form's lowest cluster, and the slab, its mesh or a sheet's cell can be too small. A search of twice the effort from another seed, on 25 random pairs whose surface mostly stays intact, ended over 0.1 eV lower for 8 of 129 structures and as much higher for 1 (by at most 1.2 eV, or 11% of that one's binding against free atoms). It found 6 forms that the first hadn't, and missed 3. With a denser mesh (and a metal one layer thicker) or a wider sheet, the binding per atom of 12 clusters of four against free atoms moved by at most 0.09 eV (2%). Heaped less flat moved by at most 0.11 eV (10% of its mean size), but for one case whose new search missed the lowest heap, by 2.0 eV."], "members": [{"member": "Ag", "note": "Its flat form's atoms differ in height by 1.3 Å, so that form isn't a level layer. A reacted structure lies 0.6 eV lower in r²SCAN+rVV10. Its own record lists doubts.", "r²SCAN+rVV10": 1.28, "PBEsol": 1.08, "rev-vdW-DF2": 1.1}, {"member": "Cu", "note": "Its flat form's atoms differ in height by 1.6 Å, so that form isn't a level layer. A reacted structure lies 2.1 eV lower in r²SCAN+rVV10. Its own record lists doubts.", "r²SCAN+rVV10": 1.25, "PBEsol": 1.05, "rev-vdW-DF2": 1.11}, {"member": "Mg", "note": "A reacted structure lies 0.9 eV lower in r²SCAN+rVV10. Its own record lists doubts.", "r²SCAN+rVV10": 1.14, "PBEsol": 0.98, "rev-vdW-DF2": 0.89}, {"member": "Zn", "note": "Its flat form's atoms differ in height by 1.1 Å, so that form isn't a level layer. Its own record lists doubts.", "r²SCAN+rVV10": 1.13, "PBEsol": 0.98, "rev-vdW-DF2": 0.83}], "agreement": {"margin": 0.04, "all methods": {"on_each_member's_sign": {"agree": 4, "disagree": 0}, "on_each_pair's_order": {"agree": 4, "disagree": 0, "too_close_to_tell": 2}}, "PBEsol against r²SCAN+rVV10": {"on_each_member's_sign": {"agree": 4, "disagree": 0}, "on_each_pair's_order": {"agree": 4, "disagree": 0, "too_close_to_tell": 2}, "mean_difference": -0.177, "mean_absolute_difference_as_percent_of_the_mean_size": 14.8, "mean_absolute_difference_in_changes_between_members_as_percent_of_their_mean_size": 33.9}, "rev-vdW-DF2 against r²SCAN+rVV10": {"on_each_member's_sign": {"agree": 4, "disagree": 0}, "on_each_pair's_order": {"agree": 4, "disagree": 0, "too_close_to_tell": 2}, "mean_difference": -0.217, "mean_absolute_difference_as_percent_of_the_mean_size": 18.1, "mean_absolute_difference_in_changes_between_members_as_percent_of_their_mean_size": 98.2}}}]}